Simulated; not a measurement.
{"formula": "Ba3ScP3", "space_group": "Pnma", "property": "effective masses", "method": {"name": "r²SCAN+rVV10 without spin–orbit coupling or phonons, as the bare bands' conductivity masses, averaged over each edge's carriers at 300 K", "program": "The DFT code and BoltzTraP2 26.3.1", "known_error": "In our tests against HSE06 with spin–orbit coupling, r²SCAN's mean masses were 8% off for the electrons of 12 semiconductors and 13% off for the holes of nine, which were mostly too light."}, "notes": ["A carrier's mass is the harmonic mean over directions.", "The distance to the next band is the least at one k-point, among the states within 0.1 eV of the edge.", "Coordinates of k are in the reciprocal axes of the conventional cell.", "The remaining notes are on the crystal's structure and ground state.", "The gap in r²SCAN+rVV10 is typically 20 to 30% too narrow, by our tests."], "caution": "Some of these results are doubtful; see the notes after them.", "structure": {"cell": {"a": 13.378, "b": 4.563, "c": 14.468}, "sites": [["Ba", "4c", 0.0808, 0.25, 0.1007], ["Ba", "4c", 0.2698, 0.25, 0.2966], ["Ba", "4c", 0.3561, 0.25, 0.9981], ["Sc", "4c", 0.051, 0.25, 0.705], ["P", "4c", 0.0317, 0.25, 0.3462], ["P", "4c", 0.0903, 0.25, 0.8781], ["P", "4c", 0.2266, 0.25, 0.6315]], "relaxed_in": "r²SCAN+rVV10", "starting_structure": "a guess, made by putting other elements into another crystal's structure, and relaxing or resizing it with learned potentials"}, "values": {"electron_mass_mₑ": 1.2, "electron_masses_by_direction_mₑ": {"along b": 0.9, "along a": 1.1, "along c": 1.7}, "electron_density_of_states_mass_mₑ": 2.1, "effective_density_of_conduction_states_at_300_K_per_cm3": 7.7e+19, "conduction_bottom_at": "zone-boundary point k = (0, 0.5, 0.5)", "distance_to_the_next_conduction_band_eV": 0.0, "hole_mass_mₑ": 2.8, "hole_masses_by_direction_mₑ": {"along b": 2.3, "along c": 3.0, "along a": 3.2}, "hole_density_of_states_mass_mₑ": 3.1, "effective_density_of_valence_states_at_300_K_per_cm3": 1.4e+20, "valence_top_at": "Γ", "distance_to_the_next_valence_band_eV": 0.0}, "ground_state": {"method": "r²SCAN+rVV10", "program": "dft", "energy_above_hull_meV_per_atom": 0, "magnetic_order": "none"}, "notes_on_the_results": {"notes": ["Two bands meet at the conduction bottom, to within 5 meV.", "A check of the slopes at some points suggests that the interpolation makes the holes about 7% too light."]}, "run_times": {"this_property": ["r²SCAN+rVV10 single point with band energies, 6 runs (28 atoms, 12 k-points): from 19 s (bands at 20 k-points) to 2.1 min (bands at 238 k-points) on 16 vCPUs (AMD EPYC), summing to 10 min.", "r²SCAN+rVV10 single point with band energies (28 atoms, 12 k-points, bands at 2 k-points): 23 s on 4 vCPUs (Intel Xeon).", "BoltzTraP2, band interpolation and Boltzmann transport (28 atoms, 15 bands, 641 irreducible k-points): 13 s on 4 vCPUs (AMD EPYC).", "Together these used 2.8 vCPU-hours."]}}